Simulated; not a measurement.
{"material": "Pm-3m AuZn(110) on Ia-3 Dy₂O₃(110)", "family": "metals on semiconductors and insulators", "design": {"substrate": "Dy2O3", "film": "AuZn", "fit": 1}, "method": "One abrupt interface between two stoichiometric slabs in vacuum, at 0 K, with the film strained to the substrate. Indices are on the axes of each space group's standard setting. Each crystal was relaxed beforehand in r²SCAN+rVV10 in VASP. The learned potential PET-MAD ranked its faces and endings, and with D3 chose the arrangement, and but for magnetic metals and some other magnets set the film's thinning and inner displacements and each slab's far face, which DFT holds as they are. r²SCAN+rVV10 in our DFT code (PAW, 480 eV, dipole correction) relaxed up to 6 Å on each side of the interface, and the same atoms of each slab alone, for up to three pairs of endings. The values are those of the pair with the highest work of separation less the cost of its two cuts, which is the potential's less what the bare slabs gain in DFT. Band edges are those of the unstrained bulk crystals in HSE06, plus any spin–orbit shift from r²SCAN in VASP, lined up by the atoms' potentials in each slab's middle, and followed to the interface along any field there.", "check_against_measurements": {"summary": "The barriers were compared with published measurements on 249 pairs, whatever face was measured and with a pair's two barriers related by its measured gap, and were 0.45 eV off for electrons and 0.53 for holes (root mean square), with the largest misses on wide gaps. Their differences between two substrates under one metal beat predicting none, though for electrons only narrowly without the gaps of over 5 eV, but those between two metals on one substrate didn't: they were 0.44 eV off against 0.38, though 70% of those measured at 0.2 eV or more had the right sign. The works were compared with those of 62 pairs, mostly from liquid drops on ceramics or glass and then raised by 28% (the median by which the solid metals' calculated surface energies exceed their liquids' measured surface tensions), and were 0.76 J/m² too high on average, most of all on nitrides, SiC and diamond, and their differences were worse than predicting none (1.04 against 0.54 J/m²). The dipole is unchecked. Where two metals' barriers were calculated to differ by 0.65 eV or more, the measured difference was typically a third of that, so a ranking of metals is the calculation's, and may not hold in real contacts. The 25 electron barriers that were calculated at 0.6 eV or less, with 1.5 eV or more for holes, were 0.5 eV too low on average. About a fifth of the library was added after this comparison: most of its magnets, ordered alloys and semimetals, every crystal of over 24 atoms, and those with Pr, Nd or a noble gas. Eleven electron barriers with those metals, seven of them Cr's, were then 0.77 eV off, or 0.43 without Cr on BN, which was 2.2 eV too low. Three more were stopped unfinished.", "properties": {"electron barrier": {"bar": "missed, with an error in a change of substrate of 0.63 eV, against a bar of 0.40 and 1.31 for predicting no change", "least_change_taken_as_resolved": "0.65 eV"}, "hole barrier": {"bar": "missed, with an error in a change of substrate of 0.80 eV, against a bar of 0.40 and 1.71 for predicting no change", "least_change_taken_as_resolved": "0.8 eV"}}, "failed": {"a barrier's change between two metals on one substrate": "an error of 0.44 eV, against a bar of 0.40 and 0.38 for predicting no change", "work of separation": "an error in a change of 1.04 J/m², against a bar of 0.45 and 0.54 for predicting no change"}}, "warnings": ["The 4f electrons of Dy are held in the core, as for a trivalent atom, by pslibrary's PAW files with an added f projector that was set by agreement with VASP.", "Only those faces of Dy₂O₃ that have small cells were tried, so it may have one of lower energy.", "Nothing tests whether the two crystals would react, or whether this interface could be grown. Other faces, endings or oxygen contents can give very different values."], "caution": "Some of these results are doubtful; see the notes after them.", "substrate": {"formula": "Dy2O3", "space_group": "Ia-3", "lattice_lengths_A": [10.57, 10.57, 10.57], "face": "(110)", "cells_in_the_ending": 1, "outer_planes_before_relaxing": "Dy₃O₃, DyO₃ at 0.4 Å, DyO₃ at 1.9 Å, Dy₃O₂ at 2.2 Å", "hse06_gap_eV": 5.49, "r2scan_rvv10_gap_without_spin_orbit_coupling_eV": 4.43, "spin_orbit_coupling_included": true, "bare_ionisation_energy_eV": 5.86, "bare_electron_affinity_eV": 0.37}, "film": {"formula": "AuZn", "space_group": "Pm-3m", "lattice_lengths_A": [3.14, 3.14, 3.14], "face": "(110)", "cells_in_the_ending": 1, "outer_planes_before_relaxing": "AuZn, AuZn at 2.2 Å", "note": "The lattice lengths are the unstrained crystal's, and the bare levels the strained film's.", "bare_work_function_eV": 4.98}, "fit": "6 cells of AuZn(110) on 1 of Dy₂O₃(110), with [2-2-1] along [1-1-1], in 79.0 Å² and 172 atoms; the film is strained by −2.8% and −2.8% in the plane and +3.4% along its normal", "values": {"electron_barrier_eV": 1.9, "hole_barrier_eV": 3.59, "work_of_separation_J_per_m2": 1.3, "shortest_distance_across_A": 1.99, "interface_dipole_eV": 2.71}, "standard_errors": {}, "definitions": {"electron_barrier_eV": "The substrate's conduction edge less the Fermi level.", "hole_barrier_eV": "The Fermi level less the substrate's valence edge.", "work_of_separation_J_per_m2": "The energy to part the interface into two relaxed slabs, with the film still strained.", "shortest_distance_across_A": "The shortest distance between an atom of the substrate and one of the film.", "interface_dipole_eV": "How far joining raises the film's levels against the substrate's, from where a common vacuum level puts them."}, "search": ["the learned potential PET-MAD, with D3's dispersion, relaxed 32 placings of 2 pairs of endings, and has a work of separation of 1.39 J/m² for this one", "Dy₂O₃ ends, before relaxing and in one cell of its face, in Dy₃O₃, DyO₃ at 0.4 Å, DyO₃ at 1.9 Å, Dy₃O₂ at 2.2 Å", "AuZn ends, before relaxing and in one cell of its face, in AuZn, AuZn at 2.2 Å", "the potential has no spin, and was given Y in place of Dy"], "other_endings": ["in the same DFT with Dy₂O₃ ending in DyO₃, Dy₃O₂ at 0.4 Å, O at 0.6 Å, Dy₃O₃ at 2.1 Å, which ranks 0.08 J/m² behind: electron barrier 1.97 eV, hole barrier 3.53 eV, dipole +2.45 eV and work of separation 1.22 J/m² (its joined cell's furthest atom, of Zn, moved 1.80 Å; less sure, for a rearranged joined cell)"], "bonding": "shortest distance across 1.99 Å (Zn–O, the film's atom first); contacts within 1.17 times their covalent radii and 0.7 Å of both atoms' shortest: Zn–O 6.3 per nm² at 1.99–2.04 Å, Zn–Dy 2.5 per nm² at 3.01–3.46 Å, Au–Dy 8.9 per nm² at 3.12–3.57 Å", "structure": {"cell_A": [[9.154, 0.0, 0.0], [-3.051, 8.63, 0.0], [0.0, 0.0, 44.8]], "symbols": "O Dy O O Dy Dy O O Dy O Dy O O O Dy Dy O O O Dy O Dy O O Dy Dy O O Dy O Dy O O O Dy Dy O O O Dy O Dy O O Dy Dy O O Dy O Dy O O O Dy Dy O O O Dy O Dy O O Dy Dy O O Dy O Dy O O O Dy Dy O O O Dy O Dy O O Dy Dy O O Dy O Dy O O O Dy Dy O O O Dy Au Zn Au Zn Au Zn Au Zn Au Zn Au Zn Au Zn Au Zn Au Zn Au Zn Au Zn Au Zn Au Zn Au Zn Au Zn Au Zn Au Zn Au Zn Au Zn Au Zn Au Zn Au Zn Au Zn Au Zn Au Zn Au Zn Au Zn Au Zn Au Zn Au Zn Au Zn Au Zn Au Zn Au Zn Au Zn Au Zn", "substrate_atoms": 100, "positions_from_the_learned_potential_A": [[0.85, 4.25, 6.71], [4.31, 0.21, 6.9], [3.82, 2.33, 6.77], [6.64, 5.92, 6.93], [1.54, 2.22, 7.08], [4.6, 6.52, 7.1], [2.44, 6.97, 6.97], [-0.66, 1.95, 7.28], [-1.24, 4.16, 7.25], [2.26, 0.02, 7.32], [1.72, 5.34, 8.42], [5.24, 7.82, 8.66], [5.24, 0.81, 8.72], [4.03, 5.22, 8.7], [4.4, 2.99, 8.81], [-1.71, 7.25, 8.73], [6.59, 3.38, 8.95], [2.08, 3.1, 8.99], [-0.47, 5.39, 8.95], [7.47, 1.25, 9.06], [-0.73, 8.53, 10.37], [4.37, 6.62, 10.49], [2.05, 6.43, 10.45], [-0.46, 2.31, 10.63], [-1.51, 4.32, 10.71], [1.52, 8.63, 10.72], [6.58, 6.33, 10.77], [4.05, 2.21, 10.94], [1.73, 2.02, 10.94], [6.84, 0.07, 11.03], [-1.33, 7.41, 12.33], [6.58, 3.23, 12.41], [4.05, 5.57, 12.42], [-0.47, 5.25, 12.5], [1.72, 5.67, 12.58], [7.82, 1.36, 12.58], [2.05, 3.46, 12.65], [0.85, 7.83, 12.73], [0.85, 0.8, 12.74], [4.38, 3.38, 12.82], [3.9, 8.62, 14.12], [7.43, 4.45, 14.2], [-2.32, 6.71, 14.21], [3.78, 1.84, 14.36], [4.58, 6.47, 14.44], [1.53, 2.16, 14.44], [-0.73, 2.48, 14.53], [2.32, 6.24, 14.67], [1.72, 8.49, 14.68], [5.25, 4.32, 14.76], [7.82, 0.94, 16.07], [2.2, 3.51, 16.15], [-0.85, 5.11, 16.16], [1.0, 0.86, 16.24], [-1.72, 7.27, 16.31], [4.38, 2.96, 16.31], [0.47, 7.7, 16.39], [5.11, 7.37, 16.47], [5.63, 1.09, 16.48], [1.33, 5.53, 16.55], [5.38, 4.23, 17.86], [1.33, 2.3, 17.94], [8.16, 2.11, 17.95], [2.58, 6.61, 18.09], [4.58, 0.0, 18.18], [-1.53, 4.32, 18.18], [3.53, 2.02, 18.27], [-2.05, 6.52, 18.41], [4.77, 6.33, 18.42], [0.73, 4.4, 18.5], [4.77, 3.1, 19.8], [0.46, 7.54, 19.89], [0.99, 1.27, 19.94], [5.64, 0.94, 19.96], [7.82, 1.38, 20.06], [1.71, 5.66, 20.05], [5.13, 7.79, 20.12], [6.98, 3.54, 20.27], [3.89, 5.12, 20.19], [-1.72, 7.69, 20.28], [0.88, 4.32, 21.71], [4.39, 0.13, 21.67], [3.72, 2.39, 21.63], [6.86, 6.19, 21.91], [1.52, 2.16, 21.96], [4.56, 6.48, 21.87], [2.33, 6.78, 22.0], [8.43, 1.93, 22.22], [-1.32, 4.2, 22.27], [2.18, 0.01, 22.33], [1.81, 5.25, 23.56], [5.21, 7.77, 23.62], [5.4, 0.92, 23.4], [4.06, 5.08, 23.48], [4.4, 2.9, 23.7], [-1.76, 7.31, 23.77], [6.58, 3.37, 23.88], [2.11, 3.02, 23.98], [-0.36, 5.6, 24.03], [7.39, 1.19, 23.98], [4.62, 8.01, 37.96], [-1.99, 7.29, 38.09], [0.56, 0.1, 35.65], [5.13, 6.58, 35.7], [4.62, 8.02, 33.39], [-1.99, 7.3, 33.39], [0.62, 0.15, 31.17], [5.21, 6.61, 31.24], [4.65, 7.93, 29.01], [-1.98, 7.36, 28.87], [0.58, 0.3, 26.39], [4.45, 6.48, 24.98], [0.56, 6.57, 37.96], [3.1, 5.86, 38.09], [2.59, 7.29, 35.65], [1.07, 5.14, 35.7], [0.55, 6.58, 33.39], [3.1, 5.86, 33.39], [2.6, 7.28, 31.14], [1.1, 5.11, 30.75], [0.43, 6.45, 28.41], [3.02, 5.89, 28.79], [2.3, 6.95, 26.28], [-0.29, 5.35, 26.03], [5.64, 5.14, 37.96], [-0.97, 4.42, 38.09], [-1.48, 5.85, 35.65], [6.15, 3.7, 35.7], [5.64, 5.14, 33.39], [-0.97, 4.42, 33.39], [-1.39, 5.8, 31.08], [6.14, 3.64, 31.18], [5.63, 5.14, 29.09], [-1.01, 4.33, 28.72], [6.45, 6.19, 26.61], [6.38, 3.76, 25.88], [1.57, 3.7, 37.96], [4.12, 2.98, 38.09], [3.61, 4.42, 35.65], [2.08, 2.26, 35.7], [1.57, 3.7, 33.39], [4.11, 2.98, 33.39], [3.6, 4.48, 31.17], [2.08, 2.36, 31.07], [1.6, 3.7, 28.22], [4.05, 3.04, 28.94], [3.91, 4.5, 26.67], [2.03, 2.41, 25.84], [6.66, 2.26, 37.96], [0.05, 1.54, 38.09], [-0.46, 2.98, 35.65], [7.17, 0.82, 35.7], [6.66, 2.26, 33.39], [0.05, 1.54, 33.39], [-0.45, 3.01, 31.13], [7.17, 0.85, 31.13], [6.57, 2.27, 28.86], [0.04, 1.55, 28.89], [-0.55, 2.79, 26.59], [6.98, 0.47, 26.86], [2.59, 0.82, 37.96], [5.13, 0.1, 38.09], [4.62, 1.54, 35.65], [0.05, 8.01, 35.7], [2.59, 0.82, 33.39], [5.13, 0.1, 33.39], [4.59, 1.48, 31.11], [0.08, 7.93, 31.0], [2.59, 0.88, 28.89], [2.05, 8.59, 28.76], [4.63, 1.76, 26.64], [0.04, 8.28, 26.5]], "relaxed_positions_A": [[0.85, 4.25, 6.71], [4.31, 0.21, 6.9], [3.82, 2.33, 6.77], [6.64, 5.92, 6.93], [1.54, 2.22, 7.08], [4.6, 6.52, 7.1], [2.44, 6.97, 6.97], [-0.66, 1.95, 7.28], [-1.24, 4.16, 7.25], [2.26, 0.02, 7.32], [1.72, 5.34, 8.42], [5.24, 7.82, 8.66], [5.24, 0.81, 8.72], [4.03, 5.22, 8.7], [4.4, 2.99, 8.81], [-1.71, 7.25, 8.73], [6.59, 3.38, 8.95], [2.08, 3.1, 8.99], [-0.47, 5.39, 8.95], [7.47, 1.25, 9.06], [-0.73, 8.53, 10.37], [4.37, 6.62, 10.49], [2.05, 6.43, 10.45], [-0.46, 2.31, 10.63], [-1.51, 4.32, 10.71], [1.52, 8.63, 10.72], [6.58, 6.33, 10.77], [4.05, 2.21, 10.94], [1.73, 2.02, 10.94], [6.84, 0.07, 11.03], [-1.33, 7.41, 12.33], [6.58, 3.23, 12.41], [4.05, 5.57, 12.42], [-0.47, 5.25, 12.5], [1.72, 5.67, 12.58], [7.82, 1.36, 12.58], [2.05, 3.46, 12.65], [0.85, 7.83, 12.73], [0.85, 0.8, 12.74], [4.38, 3.38, 12.82], [3.9, 8.62, 14.12], [7.43, 4.45, 14.2], [-2.32, 6.71, 14.21], [3.78, 1.84, 14.36], [4.58, 6.47, 14.44], [1.53, 2.16, 14.44], [-0.73, 2.48, 14.53], [2.32, 6.24, 14.67], [1.72, 8.49, 14.68], [5.25, 4.32, 14.76], [7.82, 0.94, 16.07], [2.2, 3.51, 16.15], [-0.85, 5.11, 16.16], [1.0, 0.86, 16.24], [-1.72, 7.27, 16.31], [4.38, 2.96, 16.31], [0.47, 7.7, 16.39], [5.11, 7.37, 16.47], [5.63, 1.09, 16.48], [1.33, 5.53, 16.55], [5.38, 4.23, 17.86], [1.33, 2.3, 17.94], [8.16, 2.11, 17.95], [2.58, 6.61, 18.09], [4.58, 0.0, 18.18], [-1.53, 4.32, 18.18], [3.53, 2.02, 18.27], [-2.05, 6.52, 18.41], [4.77, 6.33, 18.42], [0.73, 4.4, 18.5], [4.78, 3.1, 19.8], [0.46, 7.53, 19.86], [0.99, 1.28, 19.93], [5.63, 0.94, 19.95], [7.82, 1.39, 20.07], [1.71, 5.66, 20.05], [5.12, 7.81, 20.08], [6.98, 3.56, 20.25], [3.89, 5.13, 20.17], [-1.73, 7.71, 20.28], [0.88, 4.34, 21.69], [4.38, 0.13, 21.65], [3.71, 2.38, 21.62], [6.84, 6.22, 21.88], [1.51, 2.17, 21.97], [4.55, 6.5, 21.84], [2.31, 6.78, 21.98], [8.43, 1.95, 22.19], [-1.32, 4.23, 22.25], [2.18, 0.02, 22.31], [1.79, 5.27, 23.55], [5.18, 7.79, 23.6], [5.42, 0.93, 23.34], [4.05, 5.08, 23.43], [4.4, 2.9, 23.67], [-1.78, 7.33, 23.76], [6.57, 3.4, 23.82], [2.12, 3.05, 23.98], [-0.38, 5.62, 23.99], [7.39, 1.22, 23.96], [4.63, 7.96, 37.96], [-1.98, 7.24, 38.09], [0.56, 0.05, 35.65], [5.14, 6.53, 35.69], [4.63, 7.97, 33.39], [-1.98, 7.25, 33.39], [0.65, 0.12, 31.18], [5.21, 6.59, 31.23], [4.7, 7.84, 28.93], [-1.91, 7.31, 28.88], [0.74, 0.35, 26.35], [4.43, 6.44, 24.92], [0.56, 6.52, 37.96], [3.1, 5.81, 38.09], [2.59, 7.24, 35.65], [1.07, 5.09, 35.69], [0.56, 6.53, 33.39], [3.1, 5.81, 33.39], [2.59, 7.22, 31.11], [1.1, 5.06, 30.68], [0.46, 6.44, 28.34], [3.04, 5.82, 28.78], [2.37, 6.93, 26.3], [-0.43, 5.36, 26.02], [5.65, 5.09, 37.96], [-0.96, 4.37, 38.09], [-1.47, 5.8, 35.65], [6.16, 3.65, 35.69], [5.65, 5.09, 33.39], [-0.97, 4.37, 33.39], [-1.38, 5.75, 31.13], [6.13, 3.59, 31.22], [5.67, 5.07, 29.11], [-0.97, 4.33, 28.71], [6.32, 6.27, 26.62], [6.46, 3.86, 25.77], [1.58, 3.65, 37.96], [4.12, 2.93, 38.09], [3.61, 4.37, 35.65], [2.09, 2.21, 35.69], [1.58, 3.65, 33.39], [4.12, 2.93, 33.39], [3.6, 4.45, 31.2], [2.09, 2.33, 31.04], [1.61, 3.61, 28.32], [4.08, 3.0, 28.94], [3.95, 4.45, 26.66], [2.16, 2.46, 25.88], [6.66, 2.21, 37.96], [0.05, 1.49, 38.09], [-0.46, 2.93, 35.65], [7.17, 0.77, 35.69], [6.66, 2.21, 33.39], [0.05, 1.49, 33.39], [-0.43, 2.96, 31.14], [7.2, 0.75, 31.14], [6.62, 2.23, 28.96], [0.08, 1.46, 28.88], [-0.53, 2.79, 26.58], [7.12, 0.54, 26.88], [2.59, 0.77, 37.96], [5.14, 0.05, 38.09], [4.63, 1.49, 35.65], [0.05, 7.96, 35.69], [2.59, 0.77, 33.39], [5.14, 0.06, 33.39], [4.6, 1.4, 31.12], [0.09, 7.86, 31.0], [2.66, 0.81, 28.88], [2.11, 8.57, 28.69], [4.8, 1.79, 26.58], [0.17, 8.33, 26.43]], "largest_force_eV_per_A": 0.076}, "notes_on_the_results": {"known_limit": "The crystals have begun to react or mix, which the values include, where atoms have lost at least half of their shortest bonds to their own crystal and are bonded to the other: 1 Zn of AuZn (from Au to O). Against measurements of liquid metals on crystals with a gap, this method's works of separation did worse than predicting no change. They are those of ideal, clean faces, and can be many times the measured ones, above all on diamond, SiC and nitrides. Where our DFT code holds a lanthanide's 4f shell in the core, it uses pslibrary's PAW files with an added f projector. That projector was set by agreement with VASP, so a repeat in VASP isn't wholly independent. ", "warnings": ["The joined cell has rearranged, moving an atom of Zn in AuZn by 1.7 Å, and another search could end elsewhere."]}, "run_times": ["structure search with the learned potential PET-MAD and D3 (172 atoms): 307 s on 16 vCPUs (AMD EPYC).", "r²SCAN+rVV10 potentials and edges of a bulk crystal in our DFT code (40 atoms): 9 s on 16 vCPUs (AMD EPYC).", "HSE06 band edges of a bulk crystal in our DFT code (40 atoms): 116 s on 60 vCPUs (AMD EPYC).", "r²SCAN+rVV10 relaxation of a slab in our DFT code, 5 runs (72 to 172 atoms): 46 to 968 s each on 16 vCPUs (AMD EPYC, Intel Xeon).", "r²SCAN+rVV10 single point of a slab in our DFT code, 2 runs (172 atoms): 327 to 330 s each on 60 vCPUs (AMD EPYC, Intel Xeon).", "r²SCAN+rVV10 single point of a slab in our DFT code, 3 runs (72 to 100 atoms): 75 to 224 s each on 16 vCPUs (AMD EPYC, Intel Xeon)."]}